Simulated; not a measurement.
{"series": "Local modes of v_C–H_i(0) across hosts", "what_changes": "the host", "about": "These values are gathered from the members' own records, and the series may have further members that aren't given here. A pair of members is compared in the methods that have both. The methods disagree on it if two put it in opposite orders, each by more than any stated margin, and it's otherwise too close to tell if one is within that margin. Signs are counted likewise. A percentage is null where the mean size is within the margin. Agreement between methods doesn't show that they're right.", "quantities": [{"quantity": "the harmonic wavenumber of the highest local vibrational mode of the defect's light atoms and their neighbours, in cm⁻¹", "methods_and_checks": ["Plane-wave PAW DFT in VASP, by finite displacements, in cells of 64 to 224 sites. Each method relaxes the defect itself, on one fixed lattice. A mode counts as local only outside the host's phonon bands, so a defect with none may still vibrate faster than one whose mode lies in a gap between them. Another method's value is for the mode that is highest in r²SCAN, though it may not be that method's own highest. It's r²SCAN's value times their ratio, which may be from a smaller cell or fewer k-points. A small v is a vacancy. For modes of H, r²SCAN passed a check against 43 measured lines, mostly stretches, in Si, Ge, III–V and II–VI compounds and oxides. Taking the anharmonic fundamental where one is given, it was 3.3% off on average and 12% at worst, and its changes between defects in one host were 15% off, with the right sign in all 61 that were over 3%. Ten of those stretches have only a harmonic value, which was 5% too high on average. With the same anharmonic shifts, HSE06 was about 4% off (mostly too high), PBEsol 6% (mostly too low) and RPBE 3%."], "members": [{"member": "3C-SiC", "note": "In r²SCAN it lies 36% above the host's phonon bands. The light atom with the largest share is H (94%), which is nearest to Si at 1.63 Å and Si at 1.64 Å.", "r²SCAN": 1311.0, "HSE06": 1192.0, "PBEsol": 1407.0, "RPBE": 1379.0}, {"member": "4H-SiC", "note": "In r²SCAN it lies 47% above the host's phonon bands. The light atom with the largest share is H (95%), which is nearest to Si at 1.59 Å and Si at 1.69 Å.", "r²SCAN": 1402.0, "HSE06": 1370.0, "PBEsol": 1475.0, "RPBE": 1453.0}], "agreement": {"margin": 10.0, "all methods": {"on_each_member's_sign": {"agree": 2, "disagree": 0}, "on_each_pair's_order": {"agree": 1, "disagree": 0}}, "HSE06 against r²SCAN": {"on_each_member's_sign": {"agree": 2, "disagree": 0}, "on_each_pair's_order": {"agree": 1, "disagree": 0}, "mean_difference": -75.5, "mean_absolute_difference_as_percent_of_the_mean_size": 5.6, "mean_absolute_difference_in_changes_between_members_as_percent_of_their_mean_size": 95.6}, "PBEsol against r²SCAN": {"on_each_member's_sign": {"agree": 2, "disagree": 0}, "on_each_pair's_order": {"agree": 1, "disagree": 0}, "mean_difference": 84.5, "mean_absolute_difference_as_percent_of_the_mean_size": 6.2, "mean_absolute_difference_in_changes_between_members_as_percent_of_their_mean_size": 25.3}, "RPBE against r²SCAN": {"on_each_member's_sign": {"agree": 2, "disagree": 0}, "on_each_pair's_order": {"agree": 1, "disagree": 0}, "mean_difference": 59.5, "mean_absolute_difference_as_percent_of_the_mean_size": 4.4, "mean_absolute_difference_in_changes_between_members_as_percent_of_their_mean_size": 18.7}}}]}